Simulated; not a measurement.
{"formula": "Zr4C2Te", "space_group": "R-3m", "property": "Bader charges", "method": {"name": "r²SCAN, with Bader's analysis of the density", "program": "our DFT code", "known_error": "In our tests on over 100 crystals, our DFT code's and VASP's mean charges of an element differed by 0.01 e in the median, and by about 0.3 e at most, in perchlorates, where our DFT code's match a calculation with all the electrons."}, "notes": ["Sites are numbered by element in the order of the structure's list, and are given only where an element's atoms differ by 0.05 e or more.", "A Bader charge is not an oxidation state: in a salt it's usually smaller, and in an alloy it also counts how the atoms share the space.", "Our own script averages the atoms' charges, and gives any maximum of the density on a bond between two like atoms of a non-metal or metalloid to those atoms.", "Electrons between the atoms, as in an electride, count as an atom's unless the density has a maximum there.", "The values leave out spin–orbit coupling."], "caution": "The crystal's structure or ground state is in some doubt; see the notes after the results.", "structure": {"cell": {"a": 3.464, "c": 36.342}, "sites": [["Zr", "6c", 0, 0, 0.1277], ["Zr", "6c", 0, 0, 0.2724], ["C", "6c", 0, 0, 0.4263], ["Te", "3a", 0, 0, 0]], "relaxed_in": "r²SCAN", "starting_structure": "a guess, made by putting other elements into a known structure and scaling its cell"}, "values": {"mean_charges_e": {"Zr": 1.4, "C": -2.24, "Te": -1.1}, "charges_of_unlike_sites_e": {"Zr1": 1.1, "Zr2": 1.69}, "mean_basin_volumes_Å3": {"Zr": 16.5, "C": 15.7, "Te": 28.3}}, "ground_state": {"method": "r²SCAN", "program": "our DFT code", "energy_above_hull_meV_per_atom": 104, "magnetic_order": "ferromagnetic", "kind_of_order_is_decided_in_this_method": false}, "notes_on_the_results": {"notes": ["The remaining notes are on the crystal's structure and ground state.", "The magnetic order is undecided, since a rougher run with opposed spins, which are slight within the atomic spheres, ended near or below parallel spins and wasn't followed up. DFT often gives a metal weak moments that the real one lacks, so this one's may not be real."]}, "run_times": {"this_property": ["Our DFT code, r²SCAN single point with Bader charges (7 atoms, 784 k-points, spin-polarised): 43 s on 4 vCPUs (AMD EPYC)."]}}